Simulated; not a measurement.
{"material": "P-6m2 GaSe(0001) on Pn-3m SiC₂N₄(110)", "family": "junctions of semiconductors and insulators", "design": {"substrate": "SiC2N4", "film": "GaSe", "fit": 1}, "method": "Our DFT code. r²SCAN+rVV10 with PAW at 480 eV and a dipole correction, on two stoichiometric slabs that meet at one interface, in vacuum. A metal's slab is about 12 Å thick, and another's about 18 to 22 Å, or less in the densest crystals. The learned potential PET-MAD, with D3, thins the strained film, relaxes each slab's far face, and searches the placings of a few stored endings. It moves a magnetic metal, and some other magnets, only as a whole, and those thin as a usual metal does. For up to three pairs of endings, DFT then relaxes up to 6 Å on each side of the interface, with the rest of the film rigid, and the same atoms of each slab alone. The values are those of the pair with the highest work of separation less the cost of its two cuts, which is the potential's less what the bare slabs gain in DFT. Band edges are the unstrained bulk crystals' in HSE06, plus spin–orbit shifts from r²SCAN in VASP where an element is as heavy as Cu (in a magnet, only with Se, Br, Te or I). They are lined up by the atoms' potentials in each slab's middle, and followed to the interface along any field there. Where a metal's carriers enter r²SCAN's own bands, they are read just behind the relaxed atoms. The crystals were relaxed once beforehand in VASP's r²SCAN+rVV10, and PET-MAD ranked their faces.", "check_against_measurements": {"summary": "The valence offsets were compared with published measurements on 103 pairs, whatever face was measured, and the conduction offsets on 40, many of them derived from measured gaps. They were 0.91 and 0.93 eV off (root mean square). Half of the valence offsets were within 0.38 eV, but 19 missed by over 1 eV, and the worst by 3.9 eV. Sorted afterwards, those with a face that is said to be made neutral by a partly filled plane, or with a warning of a field, did no better than predicting no change, and those with a gap of over 6 eV were about 1.2 eV off. The work and the dipole are unchecked. About a fifth of the library was added after this comparison: most of its magnets, ordered alloys and semimetals, every crystal of over 24 atoms, and those with Pr, Nd or a noble gas.", "properties": {"valence offset": {"bar": "missed, with a mean error in a change of 0.92 eV, against a bar of 0.35 and 1.76 for predicting no change", "least_change_taken_as_resolved": "0.95 eV"}, "conduction offset": {"bar": "missed, with a mean error in a change of 0.70 eV, against a bar of 0.35 and 1.42 for predicting no change", "least_change_taken_as_resolved": "0.95 eV"}}}, "no_result": "In the learned potential PET-MAD the two crystals' atoms mix at once, so the search found no abrupt interface.", "run_times": ["HSE06 band edges of a bulk crystal in our DFT code, 2 runs (8 to 14 atoms): 7 to 9 s each on 16 vCPUs (AMD EPYC).", "r²SCAN+rVV10 potentials and edges of a bulk crystal in our DFT code, 2 runs (8 to 14 atoms): 5 s each on 16 vCPUs (AMD EPYC)."]}